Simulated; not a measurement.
{"material": "Fm-3m TiC(100) on P4₂/mmc PtS(101)", "family": "metals on semiconductors and insulators", "design": {"substrate": "PtS", "film": "TiC", "fit": 1}, "method": "One abrupt interface between two stoichiometric slabs in vacuum, at 0 K, with the film strained to the substrate. Each crystal was relaxed beforehand in r²SCAN+rVV10 in VASP. The learned potential PET-MAD ranked its faces and endings, and with D3 chose the arrangement, and but for a ferromagnet set the film's thinning and inner displacements and each slab's far face, which DFT holds as they are. r²SCAN+rVV10 in our DFT code (PAW, 480 eV, dipole correction) relaxed up to 6 Å on each side of the interface, and the same atoms of each slab alone, for up to three pairs of endings. The values are those of the pair with the highest work of separation less what its two cuts cost in the potential. Band edges are those of the unstrained bulk crystals in HSE06, plus any spin–orbit shift from r²SCAN in VASP, lined up by the atoms' potentials in each slab's middle, and followed to the interface along any field there.", "check_against_measurements": {"summary": "The barriers were compared with published measurements on 249 pairs, whatever face was measured and with a pair's two barriers related by its measured gap, and were 0.45 eV off for electrons and 0.53 for holes (root mean square), with the largest misses on wide gaps. Their differences between two substrates under one metal beat predicting none, though for electrons only narrowly without the gaps of over 5 eV, but those between two metals on one substrate didn't: they were 0.44 eV off against 0.38, though 70% of those measured at 0.2 eV or more had the right sign. The works were compared with those of 62 pairs, mostly from liquid drops on ceramics or glass and then raised by 28% (the median by which the solid metals' calculated surface energies exceed their liquids' measured surface tensions), and were 0.76 J/m² too high on average, most of all on nitrides, SiC and diamond, and their differences were worse than predicting none (1.04 against 0.54 J/m²). The dipole is unchecked. Where two metals' barriers were calculated to differ by 0.65 eV or more, the measured difference was typically a third of that, so a ranking of metals is the calculation's, and may not hold in real contacts. The 25 electron barriers that were calculated at 0.6 eV or less, with 1.5 eV or more for holes, were 0.5 eV too low on average. About a fifth of the library was added after this comparison: most of its magnets, ordered alloys and semimetals, every crystal of over 24 atoms, and those with Pr, Nd or a noble gas. Eleven electron barriers with those metals, seven of them Cr's, were then 0.77 eV off, or 0.43 without Cr on BN, which was 2.2 eV too low. Three more were stopped unfinished.", "properties": {"electron barrier": {"bar": "missed, with an error in a change of substrate of 0.63 eV, against a bar of 0.40 and 1.31 for predicting no change", "least_change_taken_as_resolved": "0.65 eV"}, "hole barrier": {"bar": "missed, with an error in a change of substrate of 0.80 eV, against a bar of 0.40 and 1.71 for predicting no change", "least_change_taken_as_resolved": "0.8 eV"}}, "failed": {"a barrier's change between two metals on one substrate": "an error of 0.44 eV, against a bar of 0.40 and 0.38 for predicting no change", "work of separation": "an error in a change of 1.04 J/m², against a bar of 0.45 and 0.54 for predicting no change"}}, "warnings": ["Nothing tests whether the two crystals would react, or whether this interface could be grown. Other faces, endings or oxygen contents can give very different values."], "caution": "Some of these results are doubtful; see the notes after them.", "substrate": {"formula": "PtS", "space_group": "P4_2/mmc", "lattice_lengths_A": [3.476, 3.476, 6.121], "face": "(101)", "cells_in_the_ending": 1, "outer_planes_before_relaxing": "S, Pt₂ at 0.8 Å, S at 1.5 Å", "hse06_gap_eV": 1.57, "spin_orbit_coupling_included": true, "bare_ionisation_energy_eV": 6.04, "bare_electron_affinity_eV": 4.47}, "film": {"formula": "TiC", "space_group": "Fm-3m", "lattice_lengths_A": [4.326, 4.326, 4.326], "face": "(100)", "cells_in_the_ending": 1, "outer_planes_before_relaxing": "TiC, TiC at 2.2 Å", "bare_work_function_eV": 4.66}, "fit": "5 cells of TiC(100) on 2 of PtS(101), with [031] along [010], in 48.9 Å² and 124 atoms; the film is strained by +2.9% and +1.7% in the plane and −0.9% along its normal", "values": {"electron_barrier_eV": 0.67, "hole_barrier_eV": 0.9, "work_of_separation_J_per_m2": 1.32, "shortest_distance_across_A": 1.74, "interface_dipole_eV": -0.49}, "standard_errors": {}, "definitions": {"electron_barrier_eV": "The substrate's conduction edge less the Fermi level.", "hole_barrier_eV": "The Fermi level less the substrate's valence edge.", "work_of_separation_J_per_m2": "The energy to part the interface into two relaxed slabs, with the film still strained.", "shortest_distance_across_A": "The shortest distance between an atom of the substrate and one of the film.", "interface_dipole_eV": "How far joining raises the film's levels against the substrate's, from where a common vacuum level puts them."}, "search": ["the learned potential PET-MAD, with D3's dispersion, relaxed 32 placings, and has a work of separation of 2.00 J/m² for this one", "PtS ends, before relaxing and in one cell of its face, in S, Pt₂ at 0.8 Å, S at 1.5 Å", "TiC ends, before relaxing and in one cell of its face, in TiC, TiC at 2.2 Å"], "other_endings": [], "bonding": "shortest distance across 1.74 Å (C–S, the film's atom first); contacts within 1.17 times their covalent radii and 0.7 Å of both atoms' shortest: C–S 2.0 per nm² at 1.74 Å, C–Pt 6.1 per nm² at 2.23–2.26 Å, Ti–S 2.0 per nm² at 2.43 Å, Ti–Pt 8.2 per nm² at 2.89–3.37 Å", "structure": {"cell_A": [[6.953, 0.0, 0.0], [0.0, 7.04, 0.0], [0.0, 0.0, 48.0]], "symbols": "S Pt Pt S S Pt Pt S S Pt Pt S S Pt Pt S S Pt Pt S S Pt Pt S S Pt Pt S S Pt Pt S S Pt Pt S S Pt Pt S S Pt Pt S S Pt Pt S S Pt Pt S S Pt Pt S S Pt Pt S S Pt Pt S Ti C Ti C Ti C Ti C Ti C Ti C Ti C Ti C Ti C Ti C Ti C Ti C Ti C Ti C Ti C Ti C Ti C Ti C Ti C Ti C Ti C Ti C Ti C Ti C Ti C Ti C Ti C Ti C Ti C Ti C", "substrate_atoms": 64, "positions_from_the_learned_potential_A": [[6.95, 3.45, 6.56], [1.74, 2.14, 7.35], [0.0, 5.55, 7.37], [0.0, 0.76, 8.02], [0.0, 5.12, 9.57], [1.74, 3.78, 10.29], [0.0, 0.27, 10.29], [0.0, 2.45, 11.05], [0.0, 6.83, 12.55], [1.74, 5.5, 13.31], [0.0, 1.98, 13.31], [0.0, 4.16, 14.07], [0.0, 1.5, 15.58], [1.74, 0.17, 16.33], [0.0, 3.69, 16.33], [0.0, 5.88, 17.09], [0.0, 3.22, 18.6], [1.74, 1.89, 19.36], [0.0, 5.41, 19.36], [0.0, 0.56, 20.11], [0.0, 4.94, 21.62], [1.74, 3.61, 22.38], [0.0, 0.09, 22.38], [0.0, 2.28, 23.13], [0.01, 6.67, 24.65], [1.73, 5.33, 25.42], [0.07, 1.84, 25.38], [0.01, 4.01, 26.2], [0.06, 1.4, 27.62], [1.61, 0.13, 28.68], [0.17, 3.49, 28.54], [6.69, 5.64, 29.07], [3.48, 3.45, 6.56], [5.21, 2.14, 7.35], [3.48, 5.55, 7.37], [3.48, 0.76, 8.02], [3.48, 5.12, 9.57], [5.22, 3.78, 10.29], [3.48, 0.27, 10.29], [3.48, 2.45, 11.05], [3.48, 6.83, 12.55], [5.21, 5.5, 13.31], [3.48, 1.98, 13.31], [3.48, 4.16, 14.07], [3.48, 1.5, 15.58], [5.21, 0.17, 16.33], [3.48, 3.69, 16.33], [3.48, 5.88, 17.09], [3.48, 3.22, 18.6], [5.21, 1.89, 19.36], [3.48, 5.41, 19.36], [3.48, 0.56, 20.11], [3.48, 4.94, 21.62], [5.21, 3.61, 22.38], [3.48, 0.09, 22.38], [3.48, 2.28, 23.13], [3.47, 6.65, 24.65], [5.22, 5.34, 25.44], [3.4, 1.82, 25.4], [3.47, 3.98, 26.14], [3.37, 1.44, 27.69], [5.22, 0.07, 28.03], [3.4, 3.59, 28.5], [3.49, 5.79, 28.58], [3.35, 4.2, 41.35], [4.04, 6.31, 41.44], [4.04, 6.32, 39.28], [3.35, 4.2, 39.29], [3.35, 4.2, 37.15], [4.05, 6.31, 37.16], [4.04, 6.31, 35.02], [3.35, 4.2, 35.0], [3.36, 4.19, 32.88], [4.06, 6.3, 32.88], [4.05, 6.44, 30.83], [3.34, 4.08, 30.69], [4.74, 1.39, 41.35], [5.44, 3.5, 41.44], [5.44, 3.5, 39.28], [4.74, 1.39, 39.29], [4.74, 1.39, 37.15], [5.44, 3.5, 37.16], [5.43, 3.51, 35.02], [4.74, 1.39, 35.02], [4.73, 1.39, 32.94], [5.43, 3.51, 32.85], [5.37, 3.41, 30.81], [4.73, 1.39, 30.79], [0.57, 2.79, 41.35], [1.26, 4.91, 41.44], [1.26, 4.91, 39.28], [0.57, 2.79, 39.29], [0.57, 2.8, 37.15], [1.27, 4.91, 37.16], [1.27, 4.91, 35.02], [0.57, 2.8, 35.0], [0.56, 2.81, 32.9], [1.27, 4.9, 32.86], [1.35, 4.87, 30.86], [0.53, 2.83, 30.62], [1.96, 7.02, 41.35], [2.65, 2.09, 41.44], [2.65, 2.09, 39.28], [1.96, 7.02, 39.29], [1.96, 7.02, 37.15], [2.66, 2.09, 37.16], [2.65, 2.1, 35.02], [1.96, 7.01, 35.01], [1.95, 7.02, 32.9], [2.64, 2.09, 32.87], [2.66, 2.06, 30.83], [1.96, 0.01, 30.81], [6.13, 5.61, 41.35], [6.83, 0.68, 41.44], [6.83, 0.68, 39.28], [6.13, 5.61, 39.29], [6.13, 5.61, 37.15], [6.83, 0.68, 37.16], [6.83, 0.68, 35.02], [6.14, 5.61, 35.0], [6.14, 5.61, 32.89], [6.82, 0.7, 32.86], [6.8, 0.77, 30.85], [6.15, 5.64, 30.69]], "relaxed_positions_A": [[6.95, 3.45, 6.56], [1.74, 2.14, 7.35], [0.0, 5.55, 7.37], [0.0, 0.76, 8.02], [0.0, 5.12, 9.57], [1.74, 3.78, 10.29], [0.0, 0.27, 10.29], [0.0, 2.45, 11.05], [0.0, 6.83, 12.55], [1.74, 5.5, 13.31], [0.0, 1.98, 13.31], [0.0, 4.16, 14.07], [0.0, 1.5, 15.58], [1.74, 0.17, 16.33], [0.0, 3.69, 16.33], [0.0, 5.88, 17.09], [0.0, 3.22, 18.6], [1.74, 1.89, 19.36], [0.0, 5.41, 19.36], [0.0, 0.56, 20.11], [0.0, 4.94, 21.62], [1.74, 3.61, 22.38], [0.0, 0.09, 22.38], [0.0, 2.28, 23.13], [0.01, 6.66, 24.65], [1.74, 5.3, 25.38], [0.07, 1.84, 25.4], [0.01, 4.01, 26.2], [0.04, 1.4, 27.63], [1.6, 0.12, 28.67], [0.18, 3.51, 28.54], [6.71, 5.67, 29.06], [3.48, 3.45, 6.56], [5.21, 2.14, 7.35], [3.48, 5.55, 7.37], [3.48, 0.76, 8.02], [3.48, 5.12, 9.57], [5.22, 3.78, 10.29], [3.48, 0.27, 10.29], [3.48, 2.45, 11.05], [3.48, 6.83, 12.55], [5.21, 5.5, 13.31], [3.48, 1.98, 13.31], [3.48, 4.16, 14.07], [3.48, 1.5, 15.58], [5.21, 0.17, 16.33], [3.48, 3.69, 16.33], [3.48, 5.88, 17.09], [3.48, 3.22, 18.6], [5.21, 1.89, 19.36], [3.48, 5.41, 19.36], [3.48, 0.56, 20.11], [3.48, 4.94, 21.62], [5.21, 3.61, 22.38], [3.48, 0.09, 22.38], [3.48, 2.28, 23.13], [3.46, 6.64, 24.64], [5.22, 5.33, 25.41], [3.38, 1.8, 25.4], [3.47, 3.96, 26.14], [3.36, 1.42, 27.7], [5.2, 0.04, 28.02], [3.44, 3.58, 28.51], [3.49, 5.77, 28.6], [3.35, 4.2, 41.41], [4.04, 6.31, 41.5], [4.04, 6.31, 39.34], [3.35, 4.2, 39.35], [3.35, 4.2, 37.21], [4.05, 6.31, 37.22], [4.04, 6.31, 35.09], [3.35, 4.2, 35.06], [3.36, 4.19, 32.95], [4.06, 6.3, 32.93], [4.02, 6.42, 30.88], [3.33, 4.08, 30.71], [4.74, 1.38, 41.41], [5.44, 3.5, 41.5], [5.44, 3.5, 39.34], [4.74, 1.38, 39.35], [4.74, 1.39, 37.21], [5.44, 3.5, 37.22], [5.44, 3.5, 35.09], [4.74, 1.39, 35.07], [4.74, 1.39, 32.99], [5.43, 3.5, 32.9], [5.39, 3.41, 30.84], [4.73, 1.39, 30.82], [0.57, 2.79, 41.41], [1.26, 4.9, 41.5], [1.26, 4.91, 39.34], [0.57, 2.79, 39.35], [0.57, 2.79, 37.21], [1.27, 4.9, 37.22], [1.26, 4.91, 35.09], [0.57, 2.8, 35.05], [0.56, 2.81, 32.97], [1.27, 4.89, 32.91], [1.32, 4.88, 30.91], [0.52, 2.81, 30.64], [1.96, 7.02, 41.41], [2.65, 2.09, 41.5], [2.65, 2.09, 39.34], [1.96, 7.02, 39.35], [1.96, 7.02, 37.21], [2.66, 2.09, 37.22], [2.66, 2.09, 35.09], [1.96, 7.01, 35.07], [1.96, 7.03, 32.96], [2.64, 2.09, 32.92], [2.66, 2.06, 30.87], [1.96, 0.01, 30.87], [6.13, 5.61, 41.41], [6.83, 0.68, 41.5], [6.83, 0.68, 39.34], [6.13, 5.61, 39.35], [6.13, 5.61, 37.21], [6.83, 0.68, 37.22], [6.83, 0.68, 35.09], [6.14, 5.61, 35.05], [6.12, 5.6, 32.96], [6.82, 0.69, 32.92], [6.81, 0.74, 30.9], [6.12, 5.65, 30.71]], "largest_force_eV_per_A": 0.061}, "notes_on_the_results": {"known_limit": "Against measurements of liquid metals on crystals with a gap, this method's works of separation did worse than predicting no change. They are those of ideal, clean faces, and can be many times the measured ones, above all on diamond, SiC and nitrides. "}, "run_times": ["structure search with the learned potential PET-MAD and D3 (124 atoms): 207 s on 16 vCPUs (AMD EPYC).", "r²SCAN+rVV10 potentials and edges of a bulk crystal in our DFT code (4 atoms): 8 s on 16 vCPUs (Intel Xeon).", "HSE06 band edges of a bulk crystal in our DFT code (4 atoms): 8 s on 16 vCPUs (Intel Xeon).", "r²SCAN+rVV10 relaxation of a slab in our DFT code, 3 runs (60 to 124 atoms): 48 to 191 s each on 16 vCPUs (AMD EPYC, Intel Xeon).", "r²SCAN+rVV10 single point of a slab in our DFT code, 3 runs (60 to 124 atoms): 54 to 433 s each on 16 vCPUs (AMD EPYC)."]}